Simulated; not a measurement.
{"formula": "Ca4RuIr2", "space_group": "C2/m", "property": "orbital make-up of the electronic states", "method": {"name": "r²SCAN, with Löwdin's projections of the states", "program": "our DFT code", "known_error": "In our tests on 61 crystals, our DFT code and VASP agreed within 0.05 eV on a centre and 1 point on a share nine times in ten, but another choice of orbitals often changes a share by 10 to 60% of itself, and typically moves a centre by 0.1 eV, or by 0.3 for an early metal's d and 0.7 for a metal's p."}, "notes": ["Our DFT code projects the states on free atoms' orbitals, made orthogonal by Löwdin's method, and our own script averages over energy, so counts and shares are approximate.", "A shell's centre is the mean energy of the middle 80% of its filled states, over all its element's atoms, and its marks are the means around their 10% and 90% points. Its count includes its share of the bonds, so a formally empty shell has one too.", "Energies are from the Fermi level, and states are counted down to −12 eV. A shell may have gaps between its marks, so its centre is a mean and needn't be a level. Weight in a distant band can pull a mark far out, and the centre too.", "Densities of states are of both spins, and are converged to about 5%, except beside narrow peaks and in dips. Those at the Fermi level are averaged over about 0.1 eV, so beside a steep edge they take in its tail.", "The rest of the states lies in shells that aren't named, such as most elements' outer s, or in no orbital, as between the atoms. Most metals' empty p shells aren't projected on, so their neighbours' counts and shares take in part of that weight.", "The empty d shell of Ca is projected on for the shares, and not for the counts.", "The d shell of Ca is wide enough to take in part of the neighbours' states, so its weight at the Fermi level can be too high.", "These states are calculated without spin–orbit coupling, which would split Ir 5d."], "values": {"filled_shells": {"Ru 4d": {"electrons_per_atom": 7.8, "centre_eV": -2.1, "lower_mark_eV": -4.1, "upper_mark_eV": -1.1}, "Ir 5d": {"electrons_per_atom": 8.4, "centre_eV": -2.88, "lower_mark_eV": -4.4, "upper_mark_eV": -1.5}}, "states_at_the_fermi_level_per_eV_per_atom": 0.26, "mean_states_per_eV_per_atom_in_ranges_from_the_fermi_level": {"−1.5 to 0 eV": 0.69, "−0.3 to 0 eV": 0.29, "0 to 0.3 eV": 0.34, "0 to 1.5 eV": 0.77}, "shares_at_the_fermi_level_percent": {"Ca 3d": 36, "Ir 5d": 21, "Ru 4d": 15, "the rest": 29}, "states_at_the_fermi_level_per_eV_per_atom_of_its_element": {"Ca 3d": 0.16, "Ru 4d": 0.27, "Ir 5d": 0.19}}, "structure": {"cell": {"a": 11.317, "b": 4.992, "c": 7.364, "beta": 129.61}, "sites": [["Ca", "4i", 0.3277, 0, 0.4498], ["Ca", "4i", 0.3406, 0, 0.9754], ["Ru", "2a", 0, 0, 0], ["Ir", "4i", 0.0026, 0, 0.6701]], "relaxed_in": "r²SCAN", "starting_structure": "a guess, made by putting other elements into another crystal's structure, and relaxing or resizing it with learned potentials"}, "ground_state": {"method": "r²SCAN", "program": "our DFT code", "energy_above_hull_meV_per_atom": 2, "magnetic_order": "none"}, "notes_on_the_results": {"notes": ["Within 1.5 eV of the Fermi level the density of states, per eV and atom and averaged over about 0.1 eV, is highest (2.36) at −1.35 eV. It stays above half of that from −1.53 to −1.18 eV, which reaches beyond those 1.5 eV. Within 1.5 eV of the Fermi level it is lowest (0.25) at −0.65 eV."]}, "run_times": {"this_property": ["Our DFT code, r²SCAN single point with density of states, 2 runs (7 atoms, 8×8×8 k-mesh, 15×15×15 k-mesh for the density of states): 39 to 42 s each on 16 vCPUs (AMD EPYC).", "Of these, the runs added for the analysis of the shells (methods run: r²SCAN) used 11 vCPU-minutes.", "Of these, the runs added for the analysis of the Fermi level (methods run: r²SCAN) used 10 vCPU-minutes.", "A calculation may also rest on runs that weren't added for it."]}}